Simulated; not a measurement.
{"property": "nucleation of a metal on a surface: a small cluster, flat against heaped", "metal": "Sn", "atoms": 4, "substrate": "bare GaN(10-10)", "series": ["Sn clusters on bare GaN(10-10), by the number of atoms", "Clusters of 4 atoms on bare GaN(10-10), by the metal", "Clusters of 4 Sn atoms, by the substrate"], "slab": "The slab was cut from the bulk crystal, with 4 bilayers and a bare, relaxed back. The lowest 2 are held. Its cell has 96 atoms.", "method": "Plane-wave PAW DFT, with a dipole correction, a 2×2 k-mesh and 0.03 eV of Gaussian smearing, from which the energies are extrapolated to none. r²SCAN+rVV10 (cutoff 510 eV) chose the structures. PBEsol (510 eV) and rev-vdW-DF2 (510 eV) relaxed those again wherever they give a value, with no wider search. All are on r²SCAN+rVV10's lattice. HSE06+D3(BJ) (510 eV) gives single points on r²SCAN+rVV10's structures. In the DFT code each final energy had a search for lower electronic states with collinear spins, which doesn't try every magnetic order. There is no spin–orbit, zero-point or thermal term, and no vibrations were calculated. The free atom is in each method's lowest state, which needn't be the real atom's.", "search": "The learned potentials PET-MAD-S v1.6.0 and PET-OMat-S v1.0.0 (with D3) and a third one relaxed 450 random, grown and altered starts, and any that split or came within 4.3 Å of its periodic image was dropped. r²SCAN+rVV10 at 450 eV on a 1×1 k-mesh shifted off Γ began to relax 16 of their low structures, and went on with 5, of which 2 had the full settings. A potential also chose some of the relaxations' steps, but every structure here ends on DFT's own forces (at most 0.06 eV/Å, or 0.08 in the other relaxed methods).", "definitions": "A cluster is heaped if an atom sits on top of others, or stands over 1.2 Å above one and clearly further from the slab, so an upright one counts. Any other is called flat, and can be tilted, puckered or even three-dimensional. Either may be a saddle. One under which a bond of the slab has parted counts apart, as reacted. Reactions, alloying and defects weren't searched for. But for their difference, the energies are of the lower of flat and heaped, and a positive binding is a gain.", "known_errors": "This method missed our own marks against measurements. In r²SCAN+rVV10, dimers' binding on metals had a median error of 47% (0.09 eV; always guessing the measured median gives 34%), too strong in 6 of 14, with the right sign in 10 of 11 changes over 0.1 eV. Lone atoms' binding, nearly all on metals, had a median error of 26% (0.53 eV; always guessing the measured median gives 15%), too strong in 21 of 26, with the right sign in 48 of 62 changes over 0.1 eV. Whether the flat cluster of six is the lower gave the observed wetting in 50 of 59 pairs, and wrongly said 'wets' in 9 and 'does not wet' in 0, while guessing that metals alone are wetted gets 50. No nitride, silica or passivated face was among these. A search of twice the effort from another seed, on 25 random pairs of this sort, ended over 0.1 eV lower for 8 of 129 structures and as much higher for 1 (by at most 1.2 eV, or 11% of that one's binding against free atoms). It found 6 forms that the first hadn't, and missed 3. With a denser mesh (and a metal one layer thicker) or a wider sheet, the binding per atom of 12 clusters of four against free atoms moved by at most 0.09 eV (2%). Heaped less flat moved by at most 0.11 eV (10% of its mean size), but for one case whose new search missed the lowest heap, by 2.0 eV.", "doubts": ["Some of these results are doubtful; see the notes after them."], "energies_eV": {"heaped less flat, for the whole cluster (positive if flat is lower)": {"r²SCAN+rVV10": 1.43, "PBEsol": 1.2, "rev-vdW-DF2": 1.46, "HSE06+D3(BJ)": 1.41}, "binding per atom, against lone adatoms": {"r²SCAN+rVV10": 0.73, "PBEsol": 0.75, "rev-vdW-DF2": 0.62, "HSE06+D3(BJ)": 0.67}, "binding of the last atom, against a lone adatom": {"r²SCAN+rVV10": 1.24, "PBEsol": 1.25, "rev-vdW-DF2": 1.13}, "binding per atom, against free atoms": {"r²SCAN+rVV10": 3.57, "PBEsol": 3.62, "rev-vdW-DF2": 3.51, "HSE06+D3(BJ)": 3.61}, "binding against two clusters, of 2 and 2 atoms": {"r²SCAN+rVV10": 1.55, "PBEsol": 1.42, "rev-vdW-DF2": 1.41, "HSE06+D3(BJ)": 1.53}}, "agreement_on_the_sign": {"heaped less flat, for the whole cluster (positive if flat is lower)": "all 4 methods agree", "binding per atom, against lone adatoms": "all 4 methods agree"}, "structures_in_r²SCAN+rVV10": {"surface_cell_ang": [[10.85, 0.0], [-4.94, 9.09]], "flat": {"shape": "a line", "raised_atoms": 0, "distances_between_neighbours_ang": [2.99, 3.09, 3.09], "each_atom's_nearest_in_the_slab_ang": ["N 2.22", "N 2.21", "N 2.22", "N 2.21"], "heights_over_the_clean_slab's_highest_atom_but_H_ang": [2.02, 1.89, 2.02, 1.89], "largest_move_of_a_slab_atom_but_H_ang": 0.49, "bader_charge_e": 1.56, "atoms'_Hirshfeld_moments_muB": [0.2, 0.3, -0.2, -0.3], "moment_of_the_cell_muB": 0.0, "highest_filled_and_lowest_empty_level_on_the_mesh_from_the_vacuum_eV": [-4.66, -4.03], "binding_within_the_cluster_lifted_off_and_frozen_eV": 5.58, "binding_of_that_frozen_cluster_to_the_slab_eV": 8.7, "distance_to_its_periodic_image_ang": 5.2, "atoms_from_its_middle_ang": ["Sn -4.01 -2.21 0.06", "Sn -1.33 -0.69 -0.06", "Sn 4.04 2.16 0.06", "Sn 1.30 0.74 -0.06"], "nearest_slab_atoms_ang": ["N -0.86 -1.71 -1.97", "N 1.91 -0.21 -1.97", "N 4.70 1.28 -1.87", "N -3.63 -3.24 -1.87", "Ga 3.17 4.10 -1.75", "Ga -5.16 -0.42 -1.75", "Ga 0.36 2.67 -1.97", "Ga -2.44 1.15 -1.97", "Ga 0.21 -0.38 -2.91", "Ga 3.04 1.14 -2.86", "Ga -2.61 -1.93 -2.86", "Ga -5.35 -3.49 -2.77", "Ga 5.84 2.59 -2.77"]}, "heaped": {"shape": "three-dimensional", "raised_atoms": 1, "distances_between_neighbours_ang": [2.8, 2.8, 3.05, 3.2, 3.32, 3.7], "each_atom's_nearest_in_the_slab_ang": ["Ga 2.68, Ga 3.04", "N 4.43", "N 2.23", "N 2.19"], "heights_over_the_clean_slab's_highest_atom_but_H_ang": [2.41, 4.24, 2.15, 1.85], "largest_move_of_a_slab_atom_but_H_ang": 0.34, "bader_charge_e": 0.79, "atoms'_Hirshfeld_moments_muB": [0.0, 0.0, 0.0, 0.0], "moment_of_the_cell_muB": 0.0, "highest_filled_and_lowest_empty_level_on_the_mesh_from_the_vacuum_eV": [-4.89, -3.9], "binding_within_the_cluster_lifted_off_and_frozen_eV": 7.9, "binding_of_that_frozen_cluster_to_the_slab_eV": 4.94, "distance_to_its_periodic_image_ang": 7.2, "atoms_from_its_middle_ang": ["Sn 0.58 -1.70 -0.25", "Sn -0.47 0.14 1.58", "Sn 1.76 1.10 -0.51", "Sn -1.88 0.46 -0.81"], "nearest_slab_atoms_ang": ["N -1.40 -0.56 -2.69", "N 1.38 0.97 -2.70", "Ga -0.45 -2.26 -2.67", "Ga -2.97 2.34 -2.65", "Ga 2.25 -0.78 -2.62", "Ga -0.29 0.76 -3.60", "Ga -3.13 -0.78 -3.55", "Ga 2.51 2.27 -3.54"]}}, "states_in_HSE06+D3(BJ)": {"flat": {"moment_of_the_cell_muB": 0.0, "highest_filled_and_lowest_empty_level_on_the_mesh_from_the_vacuum_eV": [-4.75, -3.81]}, "heaped": {"moment_of_the_cell_muB": 0.0, "highest_filled_and_lowest_empty_level_on_the_mesh_from_the_vacuum_eV": [-5.03, -3.62]}, "clean slab": {"band_edges_from_the_vacuum_on_a_2x2_mesh_through_Gamma_eV": [-6.27, -3.46]}, "D3's_part_of_heaped_less_flat_which_can_jump_with_coordination_eV": 0.32}, "lone_adatom": {"binding_against_the_free_atom_eV": {"r²SCAN+rVV10": 2.84, "PBEsol": 2.86, "rev-vdW-DF2": 2.89, "HSE06+D3(BJ)": 2.94}, "in_r²SCAN+rVV10": {"each_atom's_nearest_in_the_slab_ang": ["N 2.18"], "heights_over_the_clean_slab's_highest_atom_but_H_ang": [1.93], "largest_move_of_a_slab_atom_but_H_ang": 0.49, "bader_charge_e": 0.61, "atoms'_Hirshfeld_moments_muB": [0.0], "moment_of_the_cell_muB": 0.0, "highest_filled_and_lowest_empty_level_on_the_mesh_from_the_vacuum_eV": [-4.7, -3.65]}}, "free_atom's_unpaired_electrons": {"r²SCAN+rVV10": 2.0, "PBEsol": 2.0, "rev-vdW-DF2": 2.0, "HSE06+D3(BJ)": 2.0}, "clean_slab_in_r²SCAN+rVV10": {"band_edges_from_the_vacuum_on_a_2x2_mesh_through_Gamma_eV": [-5.87, -3.91]}, "other_runs": "Those of the lone adatom, the clean slab and the other references are in this pair's record of two atoms, and each smaller cluster's in its own.", "notes_on_the_results": {"doubts": ["The program questioned the state or energy of the free atom in PBEsol (fractionally_occupied_shell) and the free atom in rev-vdW-DF2 (fractionally_occupied_shell)."]}, "run_times": ["relaxations with a learned potential, and not DFT, 5 runs (100 atoms): 1 to 14 s each on one shared H100.", "search for a cluster's structures on the learned potential PET-MAD-S v1.6.0 (100 atoms): 291 s on 8 vCPUs (Intel Xeon).", "search for a cluster's structures on the learned potential PET-OMat-S v1.0.0 (100 atoms): 502 s on 8 vCPUs (Intel Xeon).", "r²SCAN+rVV10 points of a first look at a cluster, in the DFT code, 9 runs (100 atoms): 105 to 539 s each on 8 vCPUs (AMD EPYC, AMD EPYC 9755, Intel Xeon).", "r²SCAN+rVV10 points of a first look at a cluster (first steps chosen on PET-MAD-S v1.6.0, corrected to them), in the DFT code, 4 runs (100 atoms): 145 to 397 s each on 8 vCPUs (AMD EPYC 9755, Intel Xeon).", "r²SCAN+rVV10 points of a first look at a cluster (first steps chosen on PET-OMat-S v1.0.0, corrected to them), in the DFT code, 3 runs (100 atoms): 137 to 167 s each on 8 vCPUs (AMD EPYC).", "r²SCAN+rVV10 points that relax a cluster (first steps chosen on PET-OMat-S v1.0.0, corrected to them), in the DFT code (100 atoms): 65 s on 8 vCPUs (AMD EPYC).", "r²SCAN+rVV10 points that relax a cluster, in the DFT code, 2 runs (100 atoms): 45 to 49 s each on 8 vCPUs (AMD EPYC 9755, Intel Xeon).", "r²SCAN+rVV10 points that relax a cluster, with the search for lower states (first steps chosen on PET-OMat-S v1.0.0, corrected to them), in the DFT code (100 atoms): 677 s on 16 vCPUs (Intel Xeon 6975P-C).", "r²SCAN+rVV10 points that relax a cluster, with the search for lower states, in the DFT code (100 atoms): 357 s on 16 vCPUs (Intel Xeon).", "PBEsol points that relax a cluster, with the search for lower states (first steps chosen on PET-OMat-S v1.0.0, corrected to them), in the DFT code (100 atoms): 322 s on 16 vCPUs (AMD EPYC 9755).", "rev-vdW-DF2 points that relax a cluster, with the search for lower states (first steps chosen on PET-OMat-S v1.0.0, corrected to them), in the DFT code (100 atoms): 394 s on 16 vCPUs (AMD EPYC 9755).", "HSE06+D3(BJ) single point of a cluster on its slab, with the search for lower states, in the DFT code, 2 runs (100 atoms): 1,457 to 3,094 s each on 32 vCPUs (AMD EPYC 9755, Intel Xeon).", "r²SCAN+rVV10 single points of a cluster lifted off its slab, with the search for lower states, in the DFT code, 2 runs (4 atoms): 123 to 154 s each on 8 vCPUs (AMD EPYC 9755, Intel Xeon).", "PBEsol points that relax a cluster, with the search for lower states, in the DFT code (100 atoms): 121 s on 16 vCPUs (AMD EPYC).", "rev-vdW-DF2 points that relax a cluster, with the search for lower states, in the DFT code (100 atoms): 339 s on 16 vCPUs (AMD EPYC 9755)."]}